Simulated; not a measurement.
{"formula": "Sc6NiP2", "space_group": "P-62m", "property": "magnetic ground state among collinear orders", "method": {"name": "r²SCAN", "program": "dft", "known_error": "On metals with no moment on V to Ni or in an f shell in our tests, it told rightly whether a magnet has a net moment or is an antiferromagnet in 4 of 7, gave moments to 7 of 18 that have no magnetic order, and made weak magnets' moments several times too large. Its competing phases and elements may have used any of our builds. Put on one zero, their energies agreed within 0.13 meV per atom in nine of ten, but about one magnetic run in fifty ended in another state."}, "notes": ["The moments are spins alone, and a site's is that within a sphere whose radius is about 0.4 of its atom's shortest bond.", "A label such as Sc1 counts that element's sites, in the structure's order.", "The polarisation is averaged over about 0.1 eV.", "Moments that are too large can reverse the polarisation's sign, as they do in iron.", "In our tests r²SCAN made most magnetic metals' net moments too large, a few by over half. A weak moment can be several times too large, and even a large one may not be real."], "caution": "Some of these results are doubtful; see the notes after them.", "values": {"magnetic_order": "ferromagnetic", "kind_of_order_is_decided_in_this_method": true, "net_moment_μB_per_formula_unit": 4.62, "magnetisation_T": 0.32, "site_moments_μB": {"Sc1": 0.47, "Sc2": 0.31, "Ni": 0.25}, "spin_polarisation_at_fermi_level_percent": 56, "list_of_orders": [{"order": "parallel spins", "energy_meV_per_magnetic_atom": 0}, {"order": "spins opposed in 2/3 of the Sc2–Sc2 pairs at 4.79 Å (0.3 μB on only 2/3 of the Sc)", "energy_meV_per_magnetic_atom": 24}, {"order": "no moments", "energy_meV_per_magnetic_atom": 52}]}, "structure": {"cell": {"a": 7.233, "c": 3.749}, "sites": [["Sc", "3f", 0.4125, 0, 0], ["Sc", "3g", 0.7502, 0, 0.5], ["Ni", "1a", 0, 0, 0], ["P", "2d", "1/3", "2/3", 0.5]], "relaxed_in": "r²SCAN", "starting_structure": "a guess, made by putting other elements into a structure that a learned potential had relaxed, and scaling its cell"}, "ground_state": {"method": "r²SCAN", "program": "dft", "energy_above_hull_meV_per_atom": 38}, "notes_on_the_results": {"notes": ["By their coarse meshes of k-points, the list's energies can be several meV off.", "This is the lowest state found from 11 collinear starts. The list's distances and energies, per Sc or Ni atom, are from rougher runs with fewer k-points, on the structure relaxed from parallel spins. With the two compared states relaxed and with the full k-points, the best other state lies 22 meV per Sc or Ni atom higher."]}}